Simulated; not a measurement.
{"subject": "Segregation of C to the (20-21)[1-210] symmetric tilt boundary of Ru (hcp)", "series": ["Guests at the (20-21)[1-210] symmetric tilt boundary of Ru (hcp), in which the guest changes", "C at the grain boundaries of Ru (hcp), in which the boundary changes", "C at the (20-21)[1-210] symmetric tilt boundary of hcp metals, in which the host changes"], "method": "Plane-wave PAW r²SCAN, at a cutoff of 450 eV, with no spin–orbit coupling, zero-point energy or entropy. The periodic cell has 132 sites and one guest for every 0.72 nm² of the boundary, 8.1 Å from its images. Its size is fixed, and its second boundary, whose atoms are held, is 12.5 Å away. The learned potential PET-MAD proposed forms at the boundary from 133 starts. r²SCAN relaxed 13 of those forms, mostly the likeliest to be lowest. The perfect crystal, in a cell of 96 sites, was searched likewise. The starts had the guest both on sites and in holes, and an atom that it replaces goes to the perfect crystal. A guest beside a vacancy wasn't tried, and a large one may lie lower there. Relaxations ran to 0.015 eV/Å, looser than the program's default, on 5 k-points with a Gaussian smearing of 0.25 eV. Each energy is a single point on 33 k-points, at a smearing of 0.15 eV, with a search for lower electronic states, extrapolated to no smearing. In those the program solves a few k-points and interpolates to the rest, which isn't its default, and the search's trials take a coarser mesh. The other cells' meshes are about as dense. The other methods are such single points on r²SCAN's lowest structures, scaled to their own volume of Ru: PBEsol (390 eV, lengths × 0.9954) and RPBE (390 eV, lengths × 1.0116). Neighbours are an element's atoms up to 1.25 times as far as its nearest. A segregation energy is a form's energy less that of the guest's lowest form in the perfect crystal, so a negative one means that the boundary binds it. Whether the guest would dissolve or precipitate isn't tested.", "known_errors": "In our tests on 14 cases in metals, twice the area moved the lowest segregation energy by 0.04 eV on average (6% of the mean size, and at most 0.20 eV), and the change in the work of separation by 0.05 eV on average (5% of the mean size, and at most 0.39 eV). Harder searches on other potentials found a form over 0.05 eV lower, in the bulk or at the boundary, in none of 40 random cases, and on the faces in 1 of 40.", "lab_check": "This sort missed its lab check, of segregation energies in metals. Differences between guests' enthalpies in one metal were off by 0.43 eV, or 139% of their measured size. The median of three of our higher-energy boundaries stood for a polycrystal. Ours is the lowest site's energy at 0 K, while a measurement is made hot, and averages over many sites.", "clean_boundary": {"method": "r²SCAN", "crystal": "hcp", "disorientation_deg": 30.73, "energy_J_m2": 1.03, "excess_volume_A": 0.12, "work_of_separation_J_m2": 5.5, "roomiest_hole_radius_A": 2.03, "roomiest_hole_radius_in_the_bulk_A": 1.89, "repeat_in_coincidence_cells": 1, "found_by": "A search of 1,447 trials on interatomic potentials, ranked by the learned PET-MAD, varied the grains' slide, the boundary's number of atoms and its repeat, at the crystal's composition. r²SCAN relaxed the lowest candidates, and this is the lowest of those that ended soundly, or the simplest that ties with it."}, "in_the_perfect_crystal": [{"form": "interstitial", "r²SCAN": {"nearest_site_of_the_clean_cell_A": 1.89, "guest_to_neighbours_A": {"Ru": [2.0, 2.0, 2.0, 2.0, 2.0, 2.0]}, "guest_Voronoi_volume_A3": 8.0, "largest_move_of_the_host_A": 0.11, "guest_Bader_charge_e": -0.9}}, {"form": "off its site, with one Ru site left empty 1.6 Å away", "r²SCAN": {"site_without_the_guest": {"neighbours": "12 Ru at a mean 2.67 Å", "Voronoi_volume_A3": 13.5}, "guest_off_that_site_A": 1.59, "guest_to_neighbours_A": {"Ru": [1.97, 1.97, 1.98, 1.98, 2.2]}, "guest_Voronoi_volume_A3": 11.5, "largest_move_of_the_host_A": 0.08, "guest_Bader_charge_e": -0.76, "above_the_lowest_eV": 1.9}}], "at_the_boundary": [{"form": "interstitial, on the plane", "such_places_per_nm2": 4.18, "r²SCAN": {"nearest_site_of_the_clean_cell_A": 1.98, "guest_to_neighbours_A": {"Ru": [2.05, 2.05, 2.05, 2.05, 2.06, 2.06]}, "guest_Voronoi_volume_A3": 8.8, "largest_move_of_the_host_A": 0.09, "guest_Bader_charge_e": -0.86, "segregation_energy_eV": -1.26}}, {"form": "interstitial, on the plane", "such_places_per_nm2": 4.18, "r²SCAN": {"nearest_site_of_the_clean_cell_A": 2.0, "guest_to_neighbours_A": {"Ru": [2.05, 2.05, 2.07, 2.07, 2.07, 2.07]}, "guest_Voronoi_volume_A3": 8.7, "largest_move_of_the_host_A": 0.08, "guest_Bader_charge_e": -0.87, "segregation_energy_eV": -1.09}}, {"form": "interstitial, on the plane", "such_places_per_nm2": 4.18, "r²SCAN": {"nearest_site_of_the_clean_cell_A": 1.95, "guest_to_neighbours_A": {"Ru": [2.03, 2.04, 2.04, 2.04, 2.04, 2.05]}, "guest_Voronoi_volume_A3": 9.2, "largest_move_of_the_host_A": 0.1, "guest_Bader_charge_e": -0.84, "segregation_energy_eV": -1.06}}, {"form": "interstitial, 1.0 Å from the plane", "such_places_per_nm2": 8.37, "r²SCAN": {"nearest_site_of_the_clean_cell_A": 1.82, "guest_to_neighbours_A": {"Ru": [1.97, 1.97, 1.99, 2.01, 2.09, 2.1]}, "guest_Voronoi_volume_A3": 8.3, "largest_move_of_the_host_A": 0.16, "guest_Bader_charge_e": -0.88, "segregation_energy_eV": -0.44}}, {"form": "interstitial, 3.4 Å from the plane", "such_places_per_nm2": 8.37, "r²SCAN": {"nearest_site_of_the_clean_cell_A": 1.87, "guest_to_neighbours_A": {"Ru": [1.99, 2.0, 2.0, 2.0, 2.01, 2.02]}, "guest_Voronoi_volume_A3": 8.1, "largest_move_of_the_host_A": 0.14, "guest_Bader_charge_e": -0.9, "segregation_energy_eV": -0.11}}, {"form": "interstitial, 2.9 Å from the plane", "such_places_per_nm2": 8.37, "r²SCAN": {"nearest_site_of_the_clean_cell_A": 1.83, "guest_to_neighbours_A": {"Ru": [1.99, 1.99, 1.99, 2.01, 2.01, 2.02]}, "guest_Voronoi_volume_A3": 8.1, "largest_move_of_the_host_A": 0.21, "guest_Bader_charge_e": -0.89, "segregation_energy_eV": 0.03}}, {"form": "interstitial, 2.3 Å from the plane", "such_places_per_nm2": 8.37, "r²SCAN": {"nearest_site_of_the_clean_cell_A": 1.81, "guest_to_neighbours_A": {"Ru": [1.96, 1.96, 1.96, 2.01, 2.04, 2.04]}, "guest_Voronoi_volume_A3": 8.0, "largest_move_of_the_host_A": 0.17, "guest_Bader_charge_e": -0.88, "segregation_energy_eV": 0.08}}, {"form": "interstitial, 1.8 Å from the plane", "such_places_per_nm2": 8.37, "r²SCAN": {"nearest_site_of_the_clean_cell_A": 1.81, "guest_to_neighbours_A": {"Ru": [1.96, 1.96, 1.97, 2.02, 2.03, 2.03]}, "guest_Voronoi_volume_A3": 8.0, "largest_move_of_the_host_A": 0.18, "guest_Bader_charge_e": -0.87, "segregation_energy_eV": 0.12}}, {"form": "in place of Ru, 1.9 Å from the plane", "such_places_per_nm2": 8.37, "r²SCAN": {"site_without_the_guest": {"neighbours": "10 Ru at a mean 2.62 Å", "Voronoi_volume_A3": 13.9}, "guest_off_that_site_A": 0.74, "guest_to_neighbours_A": {"Ru": [1.99, 2.13, 2.13, 2.14, 2.14]}, "guest_Voronoi_volume_A3": 10.2, "largest_move_of_the_host_A": 1.13, "guest_Bader_charge_e": -0.75, "segregation_energy_eV": 0.23}}, {"form": "interstitial, 1.5 Å from the plane", "such_places_per_nm2": 8.37, "r²SCAN": {"nearest_site_of_the_clean_cell_A": 1.48, "guest_to_neighbours_A": {"Ru": [1.85, 1.89, 1.89, 2.07, 2.2]}, "guest_Voronoi_volume_A3": 9.4, "largest_move_of_the_host_A": 0.37, "guest_Bader_charge_e": -0.75, "segregation_energy_eV": 0.46}}, {"form": "interstitial, 1.4 Å from the plane", "such_places_per_nm2": 8.37, "r²SCAN": {"nearest_site_of_the_clean_cell_A": 1.4, "guest_to_neighbours_A": {"Ru": [1.87, 1.89, 1.89, 1.92]}, "guest_Voronoi_volume_A3": 10.0, "largest_move_of_the_host_A": 0.5, "guest_Bader_charge_e": -0.69, "segregation_energy_eV": 0.58}}], "lowest_form": {"segregation_energy_eV": {"r²SCAN": -1.26, "PBEsol": -1.34, "RPBE": -1.15}, "agreement": "The methods agree on the sign. In r²SCAN, PBEsol and RPBE the boundary binds the guest. They span 0.19 eV, or 14% of the largest."}, "cohesion": {"method": "The cell is parted at the weakest cut that was found for the clean boundary (others may be as weak) by 13 Å of vacuum, with a dipole correction, and relaxed. The change in the work of separation is the guest's energy on the faces less that in its lowest form at the boundary (Rice and Wang's measure), so a positive one strengthens it and a negative one embrittles it. This is ideal brittle parting, with no plasticity, and it matters only as far as the guest gathers there. r²SCAN relaxed 5 of the potential's forms on the faces.", "lab_check": "This sort passed its lab check, of the sign of a guest's effect on cohesion in metals. Most of those measurements are loose, and the size of the change is unchecked.", "doubts": ["Some of these results are doubtful; see the notes after them."], "with_the_guest_in_its_lowest_form_on_or_just_under_either_face": {"form": "added, in the outermost plane of a face", "r²SCAN": {"guest_to_neighbours_A": {"Ru": [1.99, 1.99, 2.05, 2.05, 2.42]}, "largest_move_of_the_host_A": 0.08, "guest_Bader_charge_e": -0.82, "change_in_work_function_eV": 0.06, "segregation_energy_eV": -2.15}, "change_in_work_of_separation_eV_per_guest": {"r²SCAN": -0.89, "PBEsol": -0.78, "RPBE": -0.79}, "at_this_coverage": {"r²SCAN": {"J_m2": -0.2, "percent_of_the_clean_work": -3.6}}, "agreement": "The methods agree on the sign. In r²SCAN, PBEsol and RPBE it lowers the work of separation of the boundary. They span 0.11 eV, or 12% of the largest."}, "with_the_guest_left_where_that_cut_finds_it": {"form": "added, in the outermost plane of a face", "r²SCAN": {"guest_to_neighbours_A": {"Ru": [1.96, 1.96, 2.09, 2.14]}, "largest_move_of_the_host_A": 0.12, "guest_Bader_charge_e": -0.73, "change_in_work_function_eV": 0.08, "segregation_energy_eV": -1.29}, "change_in_work_of_separation_eV_per_guest": {"r²SCAN": -0.03, "PBEsol": 0.09, "RPBE": 0.0}, "at_this_coverage": {"r²SCAN": {"J_m2": -0.01, "percent_of_the_clean_work": -0.1}}, "agreement": "In PBEsol it raises the work of this parting, which isn't the easiest. In r²SCAN and RPBE the value is within 0.05 eV of zero. They span 0.12 eV, or 133% of the largest."}, "notes_on_the_results": {"doubts": ["In r²SCAN, on the faces, the cell without the guest is magnetic, which may be an artefact."]}}, "structure": {"about": "The lowest form at the boundary, relaxed in r²SCAN, in Å, from the guest outwards. The boundary is normal to z.", "cell": [[8.112, 0.0, 0.0], [-4.056, 8.84, 0.0], [0.0, 0.0, 25.071]], "atoms": "C 0.00 0.00 0.00; Ru 1.38 -0.68 -1.35; Ru -1.38 -0.68 1.35; Ru 1.38 -0.68 1.35; Ru -1.39 -0.68 -1.35; Ru 0.00 1.63 -1.25; Ru 0.00 1.63 1.26; Ru 0.00 -2.58 0.00; Ru -2.71 1.59 1.19; Ru -2.72 1.59 -1.18; Ru 2.72 1.59 -1.18; Ru 2.72 1.59 1.19; Ru -2.73 -2.56 0.00; Ru 2.73 -2.56 0.00; Ru 0.00 -1.30 -3.54; Ru 0.00 -1.30 3.55; Ru -1.36 0.98 -3.40; Ru -1.36 0.98 3.40; Ru 1.36 0.98 -3.40; Ru 1.37 0.98 3.40; Ru 0.00 3.99 0.00; Ru -1.35 -3.15 -2.22; Ru -1.35 -3.15 2.22; Ru 1.36 -3.15 -2.22; Ru 1.36 -3.15 2.22; Ru 4.05 -0.66 -1.34; Ru 4.06 -0.66 1.34; Ru -1.37 3.46 -2.40; Ru -1.37 3.46 2.40; Ru 1.37 3.46 -2.40; Ru 1.37 3.46 2.40; Ru -2.71 -1.30 3.56; Ru -2.72 -1.30 -3.55; Ru 2.72 -1.30 -3.56; Ru 2.72 -1.30 3.55; Ru -2.70 4.04 0.00; Ru -4.05 0.98 3.41; Ru -4.06 0.98 -3.40; Ru 0.00 2.83 -4.68; Ru 0.00 2.83 4.68; Ru 4.06 -3.16 -2.22; Ru 4.06 -3.15 2.22; Ru 0.00 0.34 -5.63; Ru 0.00 0.34 5.63; Ru -4.05 3.45 2.38; Ru -4.06 3.45 -2.38; Ru 0.00 -3.76 -4.49; Ru 0.00 -3.75 4.50; Ru -2.70 2.83 4.68; Ru 2.71 2.83 -4.68; Ru -2.71 2.83 -4.68; Ru 2.71 2.83 4.68; Ru -2.70 0.35 -5.64; Ru -2.70 0.35 5.64; Ru 2.71 0.35 -5.64; Ru 2.71 0.35 5.64; Ru 1.35 -1.91 -5.82; Ru -1.35 -1.91 5.82; Ru -1.35 -1.91 -5.82; Ru 1.35 -1.91 5.82; Ru 2.71 -3.76 -4.50; Ru 2.71 -3.76 4.50; Ru -5.41 4.04 0.00; Ru 4.06 -1.91 -5.82; Ru 4.06 -1.91 5.82; Ru 1.35 2.21 -6.93; Ru -1.35 2.21 6.93; Ru -1.35 2.21 -6.93; Ru 1.35 2.21 6.93; Ru 5.41 -3.76 -4.50; Ru 5.41 -3.76 4.50; Ru -1.35 -0.28 -7.88; Ru -1.35 -0.28 7.88; Ru 1.35 -0.28 -7.88; Ru 1.36 -0.28 7.88; Ru -1.35 -4.37 -6.74; Ru -1.35 -4.37 6.74; Ru 1.36 -4.37 -6.74; Ru 1.36 -4.37 6.74; Ru -4.06 2.21 6.93; Ru -4.06 2.21 -6.93; Ru 0.00 -2.53 -8.06; Ru 0.00 -2.53 8.06; Ru -2.70 -2.53 8.06; Ru -2.70 -2.53 -8.06; Ru 2.70 -2.53 -8.07; Ru 2.71 -2.53 8.07; Ru 4.06 -0.28 -7.89; Ru 4.06 -0.28 7.89; Ru 4.06 -4.37 -6.74; Ru 4.06 -4.37 6.74; Ru 0.00 1.57 -9.15; Ru 0.00 1.57 9.15; Ru -2.70 1.57 9.15; Ru -2.70 1.57 -9.15; Ru 2.71 1.57 -9.15; Ru 2.71 1.57 9.15; Ru -1.35 3.85 -9.02; Ru 1.35 3.85 -9.02; Ru -1.35 3.85 9.02; Ru 1.36 3.85 9.02; Ru 0.00 -0.89 -10.17; Ru 0.00 -0.89 10.17; Ru -2.70 -0.90 -10.17; Ru -2.70 -0.90 10.18; Ru 2.71 -0.89 10.17; Ru 2.71 -0.90 -10.17; Ru -4.05 3.85 -9.02; Ru -4.05 3.85 9.02; Ru 1.35 -3.14 -10.33; Ru -1.35 -3.14 -10.33; Ru 1.35 -3.14 10.34; Ru -1.35 -3.14 10.34; Ru -1.35 0.97 -11.36; Ru -1.35 0.97 11.36; Ru 1.36 0.97 -11.36; Ru 1.36 0.97 11.36; Ru 4.06 -3.14 -10.33; Ru 4.06 -3.14 10.33; Ru 0.00 3.21 -11.20; Ru 0.00 3.21 11.21; Ru -2.70 3.21 -11.20; Ru -2.70 3.21 11.21; Ru -4.05 0.97 -11.36; Ru -4.05 0.97 11.36; Ru -1.35 -1.49 -12.54; Ru 1.36 -1.49 -12.54; Ru -5.40 3.21 -11.20; Ru -5.40 3.21 11.21; Ru 0.00 -3.76 -12.54; Ru 4.06 -1.49 -12.54; Ru 2.71 -3.76 -12.54; Ru 5.41 -3.76 -12.54"}, "run_times": ["relaxations with the learned potential PET-MAD, which propose the guest's sites, 3 runs (96 to 132 atoms): 130 to 386 s each on 16 vCPUs (AMD EPYC).", "r²SCAN relaxation, 20 runs (96 to 133 atoms): 79 to 836 s each on 8 vCPUs (AMD EPYC, Intel Xeon).", "r²SCAN single point, with a search for lower electronic states, in the DFT code, 3 runs (96 to 97 atoms): 659 to 758 s each on 8 vCPUs (AMD EPYC).", "PBEsol stresses of the perfect crystal, for its lattice, in the DFT code (2 atoms): 13 s on 16 vCPUs (AMD EPYC).", "PBEsol single point, with a search for lower electronic states, in the DFT code, 2 runs (96 to 97 atoms): 377 to 478 s each on 8 vCPUs (AMD EPYC).", "RPBE stresses of the perfect crystal, for its lattice, in the DFT code (2 atoms): 13 s on 16 vCPUs (AMD EPYC).", "RPBE single point, with a search for lower electronic states, in the DFT code, 2 runs (96 to 97 atoms): 419 to 478 s each on 8 vCPUs (AMD EPYC).", "r²SCAN single point, with a search for lower electronic states, in the DFT code (132 atoms): 1,171 s on 16 vCPUs (AMD EPYC).", "r²SCAN single point, with a search for lower electronic states, in the DFT code, 14 runs (132 to 133 atoms): 43 to 178 s each on one H200.", "PBEsol single point, with a search for lower electronic states, in the DFT code, 2 runs (132 to 133 atoms): 474 to 484 s each on 16 vCPUs (AMD EPYC).", "RPBE single point, with a search for lower electronic states, in the DFT code, 2 runs (132 to 133 atoms): 574 to 627 s each on 16 vCPUs (AMD EPYC).", "r²SCAN relaxation, 6 runs (132 to 133 atoms): 428 to 683 s each on 16 vCPUs (AMD EPYC).", "r²SCAN relaxation (132 atoms): 14 s on one H200.", "r²SCAN single point, with a search for lower electronic states, in the DFT code, in which at least one calculation stopped for want of memory (132 atoms): 4,248 s on 16 vCPUs (AMD EPYC).", "PBEsol single point, with a search for lower electronic states, in the DFT code, 3 runs (132 to 133 atoms): 34 to 38 s each on one H200.", "RPBE single point, with a search for lower electronic states, in the DFT code, 3 runs (132 to 133 atoms): 39 to 43 s each on one H200."]}